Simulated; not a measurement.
{"formula": "Al2SnOBr6", "space_group": "P2_1/c", "property": "orbital make-up of the electronic states", "method": {"name": "r²SCAN+rVV10, with Löwdin's projections of the states", "program": "our DFT code", "known_error": "In our tests on 61 crystals, our DFT code and VASP agreed within 0.05 eV on a centre and 1 point on a share nine times in ten, but another choice of orbitals often changes a share by 10 to 60% of itself, and typically moves a centre by 0.1 eV, or by 0.3 for an early metal's d and 0.7 for a metal's p."}, "notes": ["Our DFT code projects the states on free atoms' orbitals, made orthogonal by Löwdin's method, and our own script averages over energy, so counts and shares are approximate.", "A shell's centre is the mean energy of the middle 80% of its filled states, over all its element's atoms, and its marks are the means around their 10% and 90% points. Its count includes its share of the bonds, so a formally empty shell has one too.", "What a shell has below the lowest energy that is counted, as in the 2s bands of N, O and F, is left out, so its count can be short.", "Energies are from the valence-band top, and states are counted down to −12 eV, or −17 for Sn 5s. A shell may have gaps between its marks, so its centre is a mean and needn't be a level. Weight in a distant band can pull a mark far out, and the centre too.", "The shares of the highest filled and the lowest empty state are means over any states that are degenerate with them. Those within 0.3 eV can differ, since a flatter band nearby can outweigh that state.", "The rest of the states lies in shells that aren't named, such as most elements' outer s, or in no orbital, as between the atoms.", "These states are calculated without spin–orbit coupling, which would split Br 4p and Sn 5p.", "The remaining notes are on the crystal's structure and ground state.", "The gap of a halide in r²SCAN+rVV10 is typically 25 to 35% too narrow, by our tests.", "With spin–orbit coupling a gap in r²SCAN+rVV10 is usually too narrow, so it needn't be nearer the real one than the gap without."], "caution": "The crystal's structure or ground state is in some doubt; see the notes after the results.", "structure": {"cell": {"a": 9.685, "b": 12.729, "c": 13.021, "beta": 131.79}, "sites": [["Al", "4e", 0.0486, 0.0106, 0.4265], ["Al", "4e", 0.3548, 0.6068, 0.2234], ["Sn", "4e", 0.2265, 0.5244, 0.7077], ["O", "4e", 0.138, 0.5529, 0.0838], ["Br", "4e", 0.0132, 0.1421, 0.0343], ["Br", "4e", 0.0653, 0.0955, 0.757], ["Br", "4e", 0.2538, 0.1297, 0.4665], ["Br", "4e", 0.297, 0.7201, 0.3258], ["Br", "4e", 0.4434, 0.5267, 0.6241], ["Br", "4e", 0.4859, 0.6753, 0.1435]], "relaxed_in": "r²SCAN+rVV10", "starting_structure": "a guess, made by putting other elements into another crystal's structure, and relaxing or resizing it with learned potentials"}, "values": {"filled_shells": {"Al 3p": {"electrons_per_atom": 0.9, "centre_eV": -3.11, "lower_mark_eV": -5.2, "upper_mark_eV": -1.3}, "Sn 5s": {"electrons_per_atom": 1.9, "centre_eV": -4.41, "lower_mark_eV": -6.4, "upper_mark_eV": -0.1}, "Sn 5p": {"electrons_per_atom": 1.2, "centre_eV": -2.25, "lower_mark_eV": -3.1, "upper_mark_eV": -0.5}, "O 2p": {"electrons_per_atom": 5.2, "centre_eV": -4.46, "lower_mark_eV": -7.0, "upper_mark_eV": -2.2}, "Br 4p": {"electrons_per_atom": 5.3, "centre_eV": -1.63, "lower_mark_eV": -3.6, "upper_mark_eV": -0.6}}, "shares_within_0.3_eV_of_the_valence_band_top_percent": {"Br 4p": 70, "Sn 5s": 22, "Sn 5p": 6, "Al 3p": 1, "the rest": 1}, "shares_within_0.3_eV_of_the_conduction_band_bottom_percent": {"Sn 5p": 74, "Br 4p": 13, "Al 3p": 2, "the rest": 10}, "shares_of_the_highest_filled_state_percent": {"Br 4p": 68, "Sn 5s": 23, "Sn 5p": 7, "Al 3p": 1, "the rest": 1}, "shares_of_the_lowest_empty_state_percent": {"Sn 5p": 75, "Br 4p": 12, "Al 3p": 2, "the rest": 11}}, "ground_state": {"method": "r²SCAN+rVV10", "program": "our DFT code", "energy_above_hull_meV_per_atom": 1, "magnetic_order": "none"}, "notes_on_the_results": {"notes": ["The remaining notes are on the crystal's structure and ground state.", "The ground state's band edges weren't searched for again with spin–orbit coupling, so its gap with that may be too wide."]}, "run_times": {"this_property": ["Our DFT code, r²SCAN+rVV10 single point with density of states (40 atoms, 3×3×3 k-mesh, 180-point k-mesh for the density of states): 7.9 min on 16 vCPUs (Intel Xeon)."]}}